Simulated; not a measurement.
{"title": "Ordered monolayers of R–COOH (R = ethyl) on bare Ag(111)", "method": "Plane-wave PAW DFT in VASP 6.6.1, at 0 K with no vibrations. rev-vdW-DF2 relaxed the structures, and r²SCAN+rVV10, optB88-vdW and BEEF-vdW are single points on those. The three vdW-DFs use VASP's recommended PAW datasets at 500 eV, and r²SCAN+rVV10 harder ones at 600 eV. The single points have real-space projectors, a dipole correction and on a metal a finer mesh of k-points than the relaxations. Smearing is Gaussian, of 0.15 eV on a metal and otherwise 0.03, and energies are extrapolated to none. At each density, rigid molecules with extended chains were packed from random starts, the learned potential PET-MAD-S with D3 relaxed and varied the best of those, and DFT relaxed the lowest few. The free molecule is the lowest of up to four conformers, with its chain extended.", "known_errors": "This kind of calculation missed our marks against measured monolayers, each of which was compared at its measured density, or else at the one with the lowest energy per molecule. For 33 layers the change of work function was off by 0.5 to 0.6 eV (69 to 87%, by the functional), mostly too negative, which is about as poor as guessing one value. Only 8 of those were measured from a clean face, and there rev-vdW-DF2 was off by 0.4 eV (56%). The tilts of 22 were off by 23° (109%), mostly too large. The thicknesses of 13 were off by 18%, and the densities of 18 by 19%, both mostly too small. The energies are unchecked. A second, harder search of 55 random layers found a packing over 0.1 eV lower for 3 of them, by up to 0.3 eV (16%). It moved their changes of work function, which depend strongly on the packing, by about 0.14 eV (12%) on average, and by up to 1.6 eV. Finer k-points moved 16 layers' energies by at most 0.02 eV (0.3% on average). The layer is a perfect crystal with at most three molecules in its cell, on a flat face. So small a cell can space the heads unevenly, which overstates a layer's crowding. A real layer has disordered chains, domains and pinholes, and may rebuild the face, as thiolates do on Cu, Ag and Au by binding adatoms. The search started from the stated form of the head, with acidic protons free to move, so another form may be lower. No barrier to forming the layer, or to its falling apart, was calculated. The energies leave out the entropy that a gas loses on binding, and any solvent, so they don't by themselves say which density forms. ", "face": {"name": "bare Ag(111)", "made": "The slab was cut from the bulk crystal, with 4 atomic layers. The lowest 2 are held at the bulk's places. It keeps the lattice constants of r²SCAN+rVV10, and was relaxed again in each layer's own cell."}, "molecule": {"formula": "C₃H₆O₂", "smiles": "OC(=O)CC", "R": "ethyl"}, "equation": "R–COOH → RCOO* + ½ H₂", "notation": "* marks what is on the face, and a negative energy is downhill from the clean face and the gas. A tilt is from the face's normal, and the thickness runs from the clean face's highest atom to each molecule's highest, both other than H, and is averaged over the cell's molecules. The change of work function is that of the vacuum level over the face, against that under the slab.", "layers": [{"molecules_per_nm²": 5.56, "area_per_molecule_Å²": 18.0, "molecules_in_the_cell": 2, "k_points": "6×9", "energy_of_the_equation_per_molecule_eV": {"rev-vdW-DF2": -0.4, "r²SCAN+rVV10": -0.63, "optB88-vdW": -0.6, "BEEF-vdW": -0.09}, "energy_per_area_in_rev-vdW-DF2_eV_per_nm²": -2.2, "change_of_work_function_eV": {"rev-vdW-DF2": -0.27, "r²SCAN+rVV10": -0.15, "optB88-vdW": -0.2, "BEEF-vdW": -0.01}, "work_function_of_the_clean_slab_eV": {"rev-vdW-DF2": 4.77, "r²SCAN+rVV10": 4.53, "optB88-vdW": 4.79, "BEEF-vdW": 4.65}, "thickness_Å": 4.4, "each_molecule's_bonds_to_the_face_Å": ["O–Ag 2.23, O–Ag 2.36, O–Ag 2.41", "O–Ag 2.18, O–Ag 2.30"], "packings_relaxed_with_the_potential": 80, "DFT's_other_packings_above_it_eV_per_molecule": [0.03, 0.04]}, {"molecules_per_nm²": 4.63, "area_per_molecule_Å²": 21.6, "molecules_in_the_cell": 1, "k_points": "10×10", "energy_of_the_equation_per_molecule_eV": {"rev-vdW-DF2": -0.38, "r²SCAN+rVV10": -0.57, "optB88-vdW": -0.57, "BEEF-vdW": -0.16}, "energy_per_area_in_rev-vdW-DF2_eV_per_nm²": -1.8, "change_of_work_function_eV": {"rev-vdW-DF2": -0.16, "r²SCAN+rVV10": -0.07, "optB88-vdW": -0.13, "BEEF-vdW": 0.08}, "work_function_of_the_clean_slab_eV": {"rev-vdW-DF2": 4.77, "r²SCAN+rVV10": 4.53, "optB88-vdW": 4.77, "BEEF-vdW": 4.65}, "thickness_Å": 4.2, "each_molecule's_bonds_to_the_face_Å": ["O–Ag 2.21, O–Ag 2.22"], "packings_relaxed_with_the_potential": 54, "DFT's_other_packings_above_it_eV_per_molecule": [0.0, 0.06]}, {"molecules_per_nm²": 3.97, "area_per_molecule_Å²": 25.2, "molecules_in_the_cell": 2, "k_points": "4×9", "energy_of_the_equation_per_molecule_eV": {"rev-vdW-DF2": -0.39, "r²SCAN+rVV10": -0.61, "optB88-vdW": -0.57, "BEEF-vdW": -0.17}, "energy_per_area_in_rev-vdW-DF2_eV_per_nm²": -1.5, "change_of_work_function_eV": {"rev-vdW-DF2": -0.48, "r²SCAN+rVV10": -0.41, "optB88-vdW": -0.44, "BEEF-vdW": -0.25}, "work_function_of_the_clean_slab_eV": {"rev-vdW-DF2": 4.79, "r²SCAN+rVV10": 4.55, "optB88-vdW": 4.81, "BEEF-vdW": 4.67}, "thickness_Å": 4.4, "each_molecule's_bonds_to_the_face_Å": ["O–Ag 2.25, O–Ag 2.40, O–Ag 2.42", "O–Ag 2.25, O–Ag 2.40, O–Ag 2.43"], "packings_relaxed_with_the_potential": 80, "DFT's_other_packings_above_it_eV_per_molecule": [0.01, 0.01]}], "between_the_densities": {"molecules_per_nm²_with_the_lowest_energy_per_molecule": {"rev-vdW-DF2": 5.56, "r²SCAN+rVV10": 5.56, "optB88-vdW": 5.56, "BEEF-vdW": 3.97}, "one_density_is_within_0.05_eV_of_the_lowest_in_every_method": true, "energy_of_each_added_molecule_eV": {"from 3.97 to 4.63 per nm²": {"rev-vdW-DF2": -0.3, "r²SCAN+rVV10": -0.3, "optB88-vdW": -0.6, "BEEF-vdW": -0.1}, "from 4.63 to 5.56 per nm²": {"rev-vdW-DF2": -0.5, "r²SCAN+rVV10": -0.9, "optB88-vdW": -0.7, "BEEF-vdW": 0.2}}, "note": "An added molecule's energy is a small difference between two layers, which magnifies their errors several times."}, "structure_of_one_layer": {"molecules_per_nm²": 4.63, "cell_Å": [[-4.324, 2.496, 0.0], [0.0, -4.993, 0.0], [0.0, 0.0, 30.0]], "atoms_Å": ["Ag -1.44 -0.83 1.00 held", "Ag 0.00 -1.66 3.35 held", "Ag -2.88 -0.01 5.74", "Ag -1.41 -0.82 8.08", "Ag -2.88 1.66 1.00 held", "Ag -1.44 0.83 3.35 held", "Ag -0.01 0.01 5.74", "Ag -2.87 1.68 8.03", "Ag 0.00 -3.33 1.00 held", "Ag -2.88 -1.66 3.35 held", "Ag -1.43 -2.49 5.72", "Ag 0.03 -3.30 8.09", "O -1.64 -1.27 10.24", "C -1.19 -2.33 10.79", "O -0.50 -3.25 10.25", "C -1.60 -2.56 12.24", "C -2.94 -3.32 12.26", "H -1.71 -1.58 12.74", "H -0.82 -3.14 12.75", "H -3.27 -3.50 13.29", "H -3.72 -2.75 11.73", "H -2.82 -4.30 11.76"]}, "run_times": ["rev-vdW-DF2 relaxation of a molecule in VASP, with the learned potential PET-MAD-S choosing the steps, 2 runs (11 atoms): 170 to 171 s each on 32 vCPUs (AMD EPYC, Intel Xeon).", "single points of a molecule in VASP, in rev-vdW-DF2, optB88-vdW, BEEF-vdW (11 atoms): 216 s on 32 vCPUs (AMD EPYC).", "single points of a molecule in VASP, in r²SCAN+rVV10 (11 atoms): 245 s on 32 vCPUs (AMD EPYC).", "rev-vdW-DF2 relaxation of a molecule in VASP, with the learned potential PET-MAD-S choosing the steps (2 atoms): 160 s on 8 vCPUs (AMD EPYC).", "single points of a molecule in VASP, in rev-vdW-DF2, optB88-vdW, BEEF-vdW (2 atoms): 206 s on 8 vCPUs (AMD EPYC).", "single points of a molecule in VASP, in r²SCAN+rVV10 (2 atoms): 183 s on 8 vCPUs (AMD EPYC).", "search over packings with the learned potential PET-MAD-S and D3, 2 runs (40 to 48 atoms): 255 to 412 s each on 32 vCPUs (AMD EPYC).", "rev-vdW-DF2 relaxation in VASP, with the learned potential PET-MAD-S choosing the steps, 16 runs (12 to 48 atoms): 345 to 2,599 s each on 16 vCPUs (AMD EPYC, Intel Xeon).", "single points in VASP, in rev-vdW-DF2, optB88-vdW, BEEF-vdW, 8 runs (12 to 48 atoms): 1,006 to 2,372 s each on 16 vCPUs (AMD EPYC, Intel Xeon).", "single points in VASP, in r²SCAN+rVV10, 6 runs (12 to 48 atoms): 988 to 2,677 s each on 32 vCPUs (AMD EPYC, Intel Xeon).", "single points in VASP, in rev-vdW-DF2, with spin, 3 runs (22 to 48 atoms): 297 to 670 s each on 16 vCPUs (AMD EPYC).", "search over packings with the learned potential PET-MAD-S and D3 (22 atoms): 107 s on 16 vCPUs (Intel Xeon)."]}